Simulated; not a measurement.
{"property": "how strain changes a point defect's energies", "host": "polar orthorhombic HfO2", "formula": "HfO2", "defect": "La on a site of Hf paired with a vacancy of O", "symbol": "La_Hf–v_O", "method": "Plane-wave PAW DFT, in a supercell of 144 sites with one k-point away from Γ, Gaussian smearing of 0.01 eV and no symmetry, at 0 K and without vibrations, dispersion or spin–orbit coupling. Each charge starts from its own lowest site, structure and spin, which a search of many sites, rebonded shapes and random moves had found in r²SCAN and HSE06, without strain and with an older build. HSE06 relaxed the atoms to 0.005 eV/Å without strain, and to 0.01 at each strain of the series. DD-r²SCAN and r²SCAN each moved the atoms again, without strain. Each method has its own lattice and elastic constants, and its cutoff's middle is 510 eV in HSE06, 570 eV in DD-r²SCAN and 570 eV in r²SCAN. DD-r²SCAN is a dielectric-dependent global hybrid on r²SCAN, whose 21.2% of exact exchange is the inverse of r²SCAN's optical permittivity. Each relaxed cell was searched for lower electronic states, with an open shell's net spin held. A strained one starts from the unstrained structure and magnetic order, so another form may come lower under strain. Dipoles come from the stress less the perfect supercell's, averaged over the defect's own symmetry. Charged formation energies have Kumagai and Oba's correction, with r²SCAN's static permittivity and its slope in the strain. Their dipoles take the band edge's own slope, in place of the program's estimated offset.", "known_error": "Against measurements, and as a share of their mean size, HSE06 missed the volumes of 12 dopants in Si, Ge, GaAs and diamond by 20% on average, the pressure shifts of 16 levels in Si, Ge, GaAs and InP by 19%, and the traceless dipoles of 6 defects in Si and diamond by 26%, with every clear sign right. Most of those levels' shifts are largely the band's own. No other host was checked, and so no oxide or nitride.", "definitions": "Strain and stress are positive in tension. The conventional cell's a lies along x and its b in the plane of x and y, and tensors are listed as xx, yy, zz, yz, xz and xy. The elastic dipole is minus the formation energy's slope in the strain, with the atoms' chemical potentials fixed. The relaxation volume is that energy's slope in the pressure, where 1 Å³ is 6.24 meV/GPa. It's the crystal's change of volume at a fixed number of sites. An atom's listed neighbours are only its nearest, and may leave out bonds that are over about a tenth longer. So these volumes and the series leave out the new site that a vacancy's atom may take elsewhere, which its formation volume and enthalpy would include. A charged defect's values depend on where its electrons go, and have the Fermi level tied to the valence band's top unless they name the conduction band. Where a strain splits either edge, dipoles and slopes take its mean, while the series takes the highest valence state and the lowest conduction one. Under biaxial strain the crystal is a film on the named plane with a free face, and under uniaxial stress a bar along the named direction with free sides, both by linear elasticity. The values hold only for the printed form and its copies under the host's symmetry. Any form on an unlike site or along an unlike bond wasn't strained, though it can lie close in energy and have slopes of the other sign.", "notes": ["By the search it can also take the charge -3 and +2, at which it wasn't strained.", "All the methods share a supercell and k-point that needn't have the host's symmetry. Where an unpaired electron has nearly equal orbitals to choose from, that can pick one or turn the dipole."], "host_crystal": {"space_group": "Pca2_1", "a_b_c_Å": {"HSE06": [5.245, 5.034, 5.061], "DD-r²SCAN": [5.226, 5.017, 5.043], "r²SCAN": [5.246, 5.03, 5.059]}, "volume_per_atom_Å3": {"HSE06": 11.14, "DD-r²SCAN": 11.02, "r²SCAN": 11.12}, "bulk_modulus_GPa": {"HSE06": 222, "DD-r²SCAN": 235, "r²SCAN": 223}, "elastic_constants_in_HSE06_GPa": {"C11": 384, "C12": 146, "C13": 108, "C22": 425, "C23": 134, "C33": 416, "C44": 100, "C55": 93, "C66": 137}, "band_gap_eV": {"HSE06": 6.09, "DD-r²SCAN": 6.9, "r²SCAN": 4.94}, "gap_under_pressure_meV_per_GPa": {"HSE06": 8.8, "DD-r²SCAN": 11.3, "r²SCAN": 11.1}, "dipole_to_add_per_unit_charge_for_the_conduction_band_in_HSE06_eV": [-0.1, 2.9, 3.4, 0.0, 0.0, 0.0]}, "states": [{"charge": 1, "net_spin_μB": 0, "structure_in_HSE06": {"point_group_within_0.1_Å": "1", "in_words": "One La has 6 O at 2.27 to 2.44 Å and 1 O at 2.76 Å, and lies 0.23 Å from a site of Hf, which in the perfect crystal has 7 neighbours at a mean 2.15 Å. A site of O, which in the perfect crystal has 3 neighbours at a mean 2.10 Å, is empty, with 1 La at 1.83 Å and 2 Hf at 2.38 to 2.39 Å from its middle. The host's other largest moves are O by 0.39 Å and O by 0.30 Å.", "nearest_atoms_Å": ["La -0.36 -0.76 0.36", "O 1.05 2.73 -0.91", "O 0.99 -2.03 1.67", "O -2.31 0.17 -0.46", "O -1.12 0.11 2.41", "Hf 2.32 1.83 0.45", "Hf -0.23 1.86 -2.40", "O 1.17 -2.04 -1.00", "O -1.74 -2.30 1.65", "O -1.63 -2.36 -0.97", "O 1.41 0.65 1.93"]}, "Bader_charges_and_volumes_in_HSE06": "La +2.17 e and 17.8 Å³; the perfect host's Hf +2.78 e and 9.7 Å³; the perfect host's O -1.39 e and 11.9 Å³", "elastic_dipole_eV": {"HSE06": [12.5, 8.3, 14.5, 0.0, -0.1, -0.3], "DD-r²SCAN": [13.0, 8.1, 14.6, 0.3, 0.0, -0.2], "r²SCAN": [12.5, 7.8, 14.0, 0.2, 0.0, -0.3]}, "relaxation_volume_Å3": {"HSE06": 8.7, "DD-r²SCAN": 8.3, "r²SCAN": 8.4}, "relaxation_volume_with_the_Fermi_level_at_the_conduction_band_Å3": {"HSE06": 10.1, "DD-r²SCAN": 10.1, "r²SCAN": 10.1}, "slopes_of_the_formation_energy": {"meV_per_%_of_biaxial_strain": {"(0 0 1)": {"HSE06": -124, "DD-r²SCAN": -124, "r²SCAN": -119}}, "meV_per_%_of_strain_under_uniaxial_stress": {"[1 0 0]": {"HSE06": -77, "DD-r²SCAN": -80, "r²SCAN": -77}}}}, {"charge": 0, "net_spin_μB": 1, "structure_in_HSE06": {"point_group_within_0.04_Å": "1", "in_words": "One La has 6 O at 2.30 to 2.49 Å and 1 O at 2.82 Å, and lies 0.25 Å from a site of Hf, which in the perfect crystal has 7 neighbours at a mean 2.15 Å. A site of O, which in the perfect crystal has 3 neighbours at a mean 2.10 Å, is empty, with 1 La at 1.80 Å and 2 Hf at 2.25 to 2.26 Å from its middle. The largest moments, in μB, are 0.28 on Hf, 0.23 on La and 0.19 on Hf.", "nearest_atoms_Å": ["La -0.35 -0.75 0.35", "Hf 2.20 1.82 0.37", "Hf -0.19 1.81 -2.28", "O 0.99 -2.04 1.69", "O -2.35 0.15 -0.46", "O -1.12 0.11 2.41", "O 1.18 -2.05 -0.99", "O -1.64 -2.38 -0.97", "O -1.77 -2.32 1.67", "O 1.45 0.66 1.99"]}, "Bader_charges_and_volumes_in_HSE06": "La +2.04 e and 18.1 Å³", "elastic_dipole_eV": {"HSE06": [10.9, 12.1, 13.5, -0.7, -1.6, -0.8], "DD-r²SCAN": [11.8, 12.6, 13.9, -0.5, -1.8, -0.8], "r²SCAN": [11.1, 11.9, 13.5, -0.5, -1.6, -0.8]}, "relaxation_volume_Å3": {"HSE06": 8.8, "DD-r²SCAN": 8.7, "r²SCAN": 8.8}, "slopes_of_the_formation_energy": {"meV_per_%_of_biaxial_strain": {"(0 0 1)": {"HSE06": -151, "DD-r²SCAN": -160, "r²SCAN": -150}}, "meV_per_%_of_strain_under_uniaxial_stress": {"[1 0 0]": {"HSE06": -52, "DD-r²SCAN": -55, "r²SCAN": -52}}}}, {"charge": -1, "net_spin_μB": 0, "structure_in_HSE06": {"point_group_within_0.1_Å": "1", "in_words": "One La has 6 O at 2.31 to 2.53 Å and 1 O at 2.86 Å, and lies 0.26 Å from a site of Hf, which in the perfect crystal has 7 neighbours at a mean 2.15 Å. A site of O, which in the perfect crystal has 3 neighbours at a mean 2.10 Å, is empty, with 1 La at 1.80 Å and 2 Hf at 2.14 to 2.15 Å from its middle.", "nearest_atoms_Å": ["La 0.35 -0.75 0.35", "Hf 0.13 1.76 -2.18", "Hf -2.11 1.79 0.32", "O -0.99 -2.05 1.71", "O 2.37 0.14 -0.44", "O 1.12 0.11 2.42", "O -1.18 -2.07 -0.98", "O 1.65 -2.39 -0.97", "O 1.78 -2.34 1.69", "O -1.48 0.66 2.04"]}, "Bader_charges_and_volumes_in_HSE06": "La +2.02 e and 17.6 Å³", "elastic_dipole_eV": {"HSE06": [10.5, 16.5, 14.8, -1.7, 1.9, 0.9], "DD-r²SCAN": [11.7, 17.5, 15.4, -1.5, 2.2, 1.0], "r²SCAN": [10.8, 16.4, 14.7, -1.4, 1.9, 0.9]}, "relaxation_volume_Å3": {"HSE06": 9.9, "DD-r²SCAN": 10.0, "r²SCAN": 9.9}, "relaxation_volume_with_the_Fermi_level_at_the_conduction_band_Å3": {"HSE06": 8.5, "DD-r²SCAN": 8.2, "r²SCAN": 8.2}, "slopes_of_the_formation_energy": {"meV_per_%_of_biaxial_strain": {"(0 0 1)": {"HSE06": -184, "DD-r²SCAN": -200, "r²SCAN": -184}}, "meV_per_%_of_strain_under_uniaxial_stress": {"[1 0 0]": {"HSE06": -32, "DD-r²SCAN": -37, "r²SCAN": -33}}}}], "levels": [{"transition": "(+1/0)", "above_the_valence_band_eV": {"HSE06": 3.95, "DD-r²SCAN": 4.33, "r²SCAN": 3.16}, "growth_of_its_distance_from_the_valence_band_meV_per_GPa": {"HSE06": 1, "DD-r²SCAN": 3, "r²SCAN": 2}, "growth_of_its_distance_from_the_conduction_band_meV_per_GPa": {"HSE06": 8, "DD-r²SCAN": 8, "r²SCAN": 9}}, {"transition": "(0/-1)", "above_the_valence_band_eV": {"HSE06": 4.61, "DD-r²SCAN": 5.11, "r²SCAN": 3.86}, "growth_of_its_distance_from_the_valence_band_meV_per_GPa": {"HSE06": 7, "DD-r²SCAN": 8, "r²SCAN": 7}, "growth_of_its_distance_from_the_conduction_band_meV_per_GPa": {"HSE06": 2, "DD-r²SCAN": 3, "r²SCAN": 4}}], "agreement_of_the_methods": "Each of the defect's volumes and slopes has 3 methods. Of the 13 that aren't close to zero, they agree on every sign, and their range is a median 5% of the largest size. They agree on the order of the charges' volumes.", "series_in_HSE06": {"hydrostatic_pressure": {"volume_change_%": [-1.5, 0.0, 1.5], "pressure_GPa": [3.48, 0.0, -3.15], "band_gap_eV": [6.121, 6.085, 6.062], "charge_+1": {"change_in_formation_energy_meV": [173, 0, -184], "the_same_at_the_conduction_band_meV": [208, 0, -207], "mean_distance_from_La_to_its_6_nearest_O_Å": [2.365, 2.371, 2.378], "mean_distance_from_an_empty_site_of_O_to_its_neighbours_Å": [2.179, 2.199, 2.219]}, "charge_0": {"change_in_formation_energy_meV": [181, 0, -183], "mean_distance_from_La_to_its_6_nearest_O_Å": [2.384, 2.392, 2.401], "mean_distance_from_an_empty_site_of_O_to_its_neighbours_Å": [2.09, 2.108, 2.126]}, "charge_-1": {"change_in_formation_energy_meV": [207, 0, -204], "mean_distance_from_La_to_its_6_nearest_O_Å": [2.399, 2.409, 2.418], "mean_distance_from_an_empty_site_of_O_to_its_neighbours_Å": [2.015, 2.029, 2.043]}, "(+1/0)_above_the_valence_band_eV": [3.959, 3.952, 3.952], "(0/-1)_above_the_valence_band_eV": [4.636, 4.609, 4.588]}, "biaxial_strain_on_(0 0 1)": {"strain_%": [-2.0, -1.0, 0.0, 1.0, 2.0], "stress_GPa": [-10.51, -5.04, 0.0, 4.52, 8.34], "volume_change_per_unit_strain": 1.42, "band_gap_eV": [6.093, 6.098, 6.085, 6.081, 6.102], "rise_of_the_valence_top_beyond_its_mean_slope_meV": [17, -2, 0, -3, -18], "charge_+1": {"change_in_formation_energy_meV": [225, 113, 0, -132, -281], "the_same_at_the_conduction_band_meV": [232, 125, 0, -136, -264], "mean_distance_from_La_to_its_6_nearest_O_Å": [2.362, 2.366, 2.371, 2.378, 2.386], "mean_distance_from_an_empty_site_of_O_to_its_neighbours_Å": [2.164, 2.181, 2.199, 2.216, 2.234]}, "charge_0": {"change_in_formation_energy_meV": [274, 146, 0, -155, -310], "mean_distance_from_La_to_its_6_nearest_O_Å": [2.377, 2.384, 2.392, 2.401, 2.412], "mean_distance_from_an_empty_site_of_O_to_its_neighbours_Å": [2.079, 2.093, 2.108, 2.122, 2.135]}, "charge_-1": {"change_in_formation_energy_meV": [329, 182, 0, -185, -358], "mean_distance_from_La_to_its_6_nearest_O_Å": [2.391, 2.399, 2.409, 2.418, 2.429], "mean_distance_from_an_empty_site_of_O_to_its_neighbours_Å": [2.007, 2.018, 2.029, 2.04, 2.049]}, "(+1/0)_above_the_valence_band_eV": [4.001, 3.984, 3.952, 3.929, 3.923], "(0/-1)_above_the_valence_band_eV": [4.663, 4.645, 4.609, 4.579, 4.56]}, "uniaxial_stress_along_[1 0 0]": {"strain_%": [-1.0, 0.0, 1.0], "stress_GPa": [-3.36, 0.0, 3.11], "volume_change_per_unit_strain": 0.54, "band_gap_eV": [6.071, 6.085, 6.102], "charge_+1": {"change_in_formation_energy_meV": [74, 0, -78], "the_same_at_the_conduction_band_meV": [60, 0, -62], "mean_distance_from_La_to_its_6_nearest_O_Å": [2.369, 2.371, 2.374], "mean_distance_from_an_empty_site_of_O_to_its_neighbours_Å": [2.191, 2.199, 2.206]}, "charge_0": {"change_in_formation_energy_meV": [50, 0, -52], "mean_distance_from_La_to_its_6_nearest_O_Å": [2.389, 2.392, 2.395], "mean_distance_from_an_empty_site_of_O_to_its_neighbours_Å": [2.101, 2.108, 2.114]}, "charge_-1": {"change_in_formation_energy_meV": [31, 0, -34], "mean_distance_from_La_to_its_6_nearest_O_Å": [2.405, 2.409, 2.412], "mean_distance_from_an_empty_site_of_O_to_its_neighbours_Å": [2.024, 2.029, 2.034]}, "(+1/0)_above_the_valence_band_eV": [3.927, 3.952, 3.978], "(0/-1)_above_the_valence_band_eV": [4.59, 4.609, 4.627]}}, "run_times": ["HSE06 relaxation and search for lower states of the perfect supercell, in the DFT code (144 atoms): 43 s on one H200.", "HSE06 relaxation and search for lower states, in the DFT code, 3 runs (143 atoms): 41 to 47 s each on one H100.", "HSE06 relaxations and searches for lower states under strain of the perfect supercell, in the DFT code, 3 runs (144 atoms): 71 to 142 s each on one H200.", "HSE06 relaxations and searches for lower states under strain, in the DFT code, 3 runs (143 atoms): 268 to 331 s each on one H100.", "DD-r²SCAN relaxation and search for lower states of the perfect supercell, in the DFT code (144 atoms): 57 s on one H100.", "DD-r²SCAN relaxation and search for lower states, in the DFT code, 3 runs (143 atoms): 55 to 72 s each on one H100.", "r²SCAN relaxation and search for lower states of the perfect supercell, in the DFT code (144 atoms): 171 s on 16 vCPUs (AMD EPYC).", "r²SCAN relaxation and search for lower states, in the DFT code, 3 runs (143 atoms): 380 to 589 s each on 16 vCPUs (AMD EPYC 9755, Intel Xeon)."]}